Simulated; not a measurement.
{"formula": "Ca5As3F", "space_group": "I4/mcm", "property": "elastic stiffness", "method": {"name": "r²SCAN, from the stresses under strains of about 1% with the atoms relaxed, at 0 K", "program": "dft", "known_error": "In our tests of r²SCAN on semiconductors and insulators without moments, the bulk modulus was typically 6% from the measured one (167 crystals), and the shear modulus 4%, mostly too high (57)."}, "notes": ["The constants are the independent ones, in Voigt's notation, with x along a and y in the plane of a and b.", "The first three moduli are a polycrystal's, as Hill's means of Reuss's and Voigt's bounds, and they give the sound speeds and the Debye temperature. The hydrostatic bulk modulus is a single crystal's, in the limit of zero pressure. The minimum conductivity is Cahill's estimate of what vibrations alone would carry in the same solid fully disordered, at high temperature, and isn't the crystal's.", "An elastically stable crystal can still have unstable vibrations.", "The remaining notes are on the crystal's structure and ground state.", "The gap in r²SCAN is typically 20 to 30% too narrow, by our tests."], "values": {"bulk_modulus_GPa": 50.4, "shear_modulus_GPa": 32.1, "young_modulus_GPa": 79.5, "poisson_ratio": 0.24, "elastically_stable": true, "elastic_constants_GPa": {"C11": 94.8, "C12": 23.9, "C13": 31.3, "C33": 90.8, "C44": 27.2, "C66": 44.4}, "density_g_per_cm3": 3.43, "hydrostatic_bulk_modulus_GPa": 50.4, "bulk_modulus_bounds_GPa": [50.4, 50.4], "shear_modulus_bounds_GPa": [31.6, 32.7], "universal_anisotropy_index": 0.18, "bulk_over_shear_modulus": 1.57, "young_moduli_along_x_y_z_GPa": [82.0, 82.0, 74.3], "linear_compressibilities_along_x_y_z_per_TPa": [6.75, 6.75, 6.36], "longitudinal_sound_speed_km_per_s": 5.21, "transverse_sound_speed_km_per_s": 3.06, "mean_sound_speed_km_per_s": 3.39, "debye_temperature_K": 351, "minimum_lattice_thermal_conductivity_W_per_m_K": 0.76}, "structure": {"cell": {"a": 8.008, "c": 13.416}, "sites": [["Ca", "4c", 0, 0, 0], ["Ca", "16l", 0.1514, 0.6514, 0.137], ["As", "4a", 0, 0, 0.25], ["As", "8h", 0.3437, 0.8437, 0], ["F", "4b", 0, 0.5, 0.25]], "relaxed_in": "r²SCAN", "starting_structure": "a guess, made by putting other elements into another crystal's structure, and relaxing or resizing it with learned potentials"}, "ground_state": {"method": "r²SCAN", "program": "dft", "energy_above_hull_meV_per_atom": 0, "magnetic_order": "none"}, "run_times": {"this_property": ["r²SCAN relaxation in a fixed cell for the elastic constants, 5 runs (18 atoms, 75 k-points): from 9 s (3 steps) to 21 s (4 steps) on 16 vCPUs (AMD EPYC), summing to 81 s."]}}